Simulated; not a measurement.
{"reaction": "SiCl4 + SiH2I2 → SiCl3I + SiH2ClI", "what": "Exchange of ligands in the gas: Cl on Si changes places with I on the Si of SiH2I2.", "about": "One reaction of two uncharged molecules in the gas. The first is a precursor for atomic layer or chemical vapour deposition, a fragment of one or the product of its earlier exchanges, and the other a co-reactant, etchant, by-product or radical that it may meet. Such reactions run where doses overlap, and are only analogues of those on a surface. The reaction was listed by rule, so the same pair may react faster in another way, and its molecules may never have been made. Each is taken as a monomer, though some, such as BH3 and many of Al's, dimerise. Formulas show which atoms are joined, and no multiple bonds.", "method": {"program": "PySCF 2.15.1, in Gaussian basis sets with density fitting. Elements beyond Kr have scalar-relativistic core potentials, and lighter ones no relativity.", "search": "The learned potential OrbMol-v2 searched each molecule's shapes, conformers and spins. It sought the path from random guesses with the bonds half made, and by drawing the free molecules together, and followed each saddle down on both sides. Isomers of one complex are taken to interconvert freely.", "structures": "The lowest few forms of each molecule and the lowest path's saddles were relaxed in ωB97X-D3(BJ), in def2-TZVP with def2-SVP on C and H. So were that path's intermediates, and the reactants' complex and the deepest one where the potential binds them by over 34 kJ/mol, in one whole spin. That functional also gave the harmonic vibrations (by finite differences), the dipoles, the Mayer bond orders and the Hirshfeld charges, whose free atoms are spherical, spin-restricted Hartree–Fock ones.", "energies": "Single points on those structures in def2-TZVPD, with no counterpoise correction. ωB97M-V is the main method, and each molecule has the spin that is lowest in it. Open shells are unrestricted, and so is a singlet saddle, pair's complex or molecule with a partly filled d shell, where ωB97X-D3(BJ) finds that lower. Those states were tested for stability only in that functional, from which the others start. The d⁰ molecules of Cr, Ru and Os were tested too, unless a doubt says otherwise, but are taken as open shells only where all four functionals prefer that by 8 kJ/mol or more, since exact exchange favours it. Other singlet molecules are restricted and untested. r²SCAN has no exact exchange, and usually puts barriers too low. Spin–orbit coupling is left out, but for the levels of free O, OH and halogen atoms, which are from separate first-order PBE0 runs in our DFT code.", "CCSD(T)": "On restricted Hartree–Fock orbitals with a frozen core, in def2-TZVPP, plus MP2's change on going to def2-QZVPP. It isn't extrapolated to a complete basis. Transition metals' outer s and p shells, and the d shells of Ga to Br and In to I, are correlated in these valence bases with no counterpoise correction, which overbinds their saddles and complexes (by up to 26 kJ/mol, or 39%, in a few tests in MP2).", "thermal_terms": "Ideal gases at 1 bar, of rigid rotors with unscaled harmonic vibrations, each in one conformer. The entropy of modes under about 100 cm⁻¹ is damped by Grimme's formula. All the methods share these terms.", "rates": "Transition-state theory from the free reactants over each saddle, with Eckart's tunnelling. That is in series with their meeting, as hard spheres 5 Å across, and with the products' parting, by detailed balance with such a meeting (or for a single product, with its falling apart at kT/h). They're forward rates, in the limit of high pressure, with any complex in a steady state. An error of 10 kJ/mol changes one eightfold at 300 °C. The shared entropies' error can be tenfold too, and isn't in the spread."}, "known_errors": ["Against measurements on small molecules, ωB97M-V missed three of our five marks. Its reaction enthalpies are off by 7 kJ/mol on average (8%) in 27 cases with no transition metal, which passed, and by 20 (24%) in 14 with one, which missed. Its 16 rates of abstraction are off threefold on average, which passed. Its 12 other rates are off twentyfold, and their changes between like cases by 106%, which missed. The worst are its only two of transition metals: Ti(NMe2)4 with NH3 is ten million times too slow, for no known reason, and Fe(CO)4 with H2, which changes spin, 20,000 times too fast. Its 20 activation energies are off by 7 kJ/mol (42%), which missed. In that order CCSD(T), which lacks that Ti case, is off by 6%, 16%, elevenfold, eightfold and 21%. Four more cases have no calculated rate. Nearly all the rates are of silanes and germanes, and none is of Mo, W, Ru, Rh or Ir, nor of an exchange between centres, a silylation, an addition to an oxo or a transfer of O.", "In 47 random cases with a rate, most of them small, a separate search from other random starts gave one over ten times higher in 1 (2%), by 300,000 times, and over ten times lower in 2.", "DFT refines only the potential's lowest saddle for a stage, unless that fails. "], "molecules": {"SiCl4": {"spin": "singlet", "reacting_bonds": ["Si–Cl 2.02 Å, order 1.25"], "charges_e": ["Si +0.34"], "dipole_D": 0.01, "symmetry_number": 12}, "SiH2I2": {"spin": "singlet", "reacting_bonds": ["Si–I 2.41 Å, order 1.18"], "charges_e": ["Si +0.24"], "dipole_D": 0.84, "symmetry_number": 2}, "SiCl3I": {"spin": "singlet", "reacting_bonds": ["Si–I 2.39 Å, order 1.24"], "charges_e": ["Si +0.29"], "dipole_D": 0.48, "symmetry_number": 3}, "SiH2ClI": {"spin": "singlet", "reacting_bonds": ["Si–Cl 2.04 Å, order 1.18"], "charges_e": ["Si +0.30"], "dipole_D": 1.06, "symmetry_number": 1}}, "reaction_enthalpy_at_298_K_kJ_mol": {"ωB97M-V": 6.4, "PW6B95-D3(BJ)": 6.0, "PBE0-D3(BJ)": 6.5, "r²SCAN-D4": 7.3, "CCSD(T)": 6.9, "range": "1.3 kJ/mol, of values near zero", "signs": "agree"}, "of_which_zero_point_kJ_mol": 0.1, "reaction_entropy_at_298_K_J_mol_K": 18.8, "ωB97M-V_reaction_free_energy_at_1_bar_kJ_mol": {"100 °C": -0.6, "200 °C": -2.4, "300 °C": -4.3, "400 °C": -6.1}, "paths": [{"whole_spin": "singlet", "tries": 192, "path": "The lowest found. A lower one may exist.", "stages": [{"saddle_between": "the reactants' complex and the products' complex, by descents in DFT", "imaginary_mode_cm-1": "129i", "enthalpy_over_the_free_reactants_at_298_K_kJ_mol": {"ωB97M-V": 183.2, "PW6B95-D3(BJ)": 167.5, "PBE0-D3(BJ)": 165.0, "r²SCAN-D4": 177.1, "CCSD(T)": 188.1, "range": "23.1 kJ/mol, 13% of their mean size", "signs": "agree"}, "of_which_zero_point_kJ_mol": 0.9, "entropy_at_298_K_J_mol_K": -166.9, "parting": ["Si–Cl 2.58 Å, order 0.46", "Si–I 2.54 Å, order 0.82"], "forming": ["Si–I 2.51 Å, order 0.90", "Si–Cl 2.37 Å, order 0.64"], "charge_on_the_first_reactants_atoms_e": -0.18, "structure_Å": "Cl 0.00 0.00 0.00; Si 0.95 1.31 1.21; Cl 2.61 2.23 0.54; Cl 2.51 -0.66 1.78; Cl -0.40 2.89 1.21; I 0.66 1.05 3.69; Si 2.24 -0.89 4.12; H 3.66 -0.55 4.26; H 1.71 -2.23 3.87; I 1.61 -0.72 6.56"}]}], "rates": {"°C": [100, 200, 300, 400], "log10_rate_constant_cm3_per_molecule_and_s": {"ωB97M-V": [-40.9, -35.4, -31.8, -29.2], "PW6B95-D3(BJ)": [-38.7, -33.7, -30.3, -28.0], "PBE0-D3(BJ)": [-38.3, -33.4, -30.1, -27.8], "r²SCAN-D4": [-40.0, -34.7, -31.2, -28.8], "CCSD(T)": [-41.6, -35.9, -32.2, -29.6], "range": [3.3, 2.5, 2.1, 1.8]}, "ωB97M-V_log10_chance_per_collision": [-31.2, -25.8, -22.2, -19.7], "ωB97M-V_limited_at_300_°C_by": "a saddle", "ωB97M-V_tunnelling_factor_at_the_highest_saddle": [1.0, 1.0, 1.0, 1.0]}, "run_times": ["search over shapes, conformers and spins, with the learned potential OrbMol-v2, 4 runs (5 atoms): 10 to 13 s each on 4 vCPUs (AMD EPYC, Intel Xeon).", "ωB97X-D3(BJ) relaxations and vibrations, and single points in four functionals, in PySCF, 2 runs (5 atoms): 105 to 157 s each on 8 vCPUs (AMD EPYC).", "ωB97X-D3(BJ) relaxations and vibrations, and single points in four functionals, in PySCF, 2 runs (5 atoms): 95 to 118 s each on 4 vCPUs (AMD EPYC).", "search for a reaction's path, with the learned potential OrbMol-v2, 2 runs (10 atoms): 131 to 494 s each on 16 vCPUs (AMD EPYC).", "ωB97X-D3(BJ) saddle search and vibrations, and single points in four functionals, in PySCF (10 atoms): 3,312 s on 16 vCPUs (AMD EPYC).", "CCSD(T) in a triple-zeta basis, and MP2 in that and a quadruple-zeta one, in PySCF (10 atoms): 4,619 s on 32 vCPUs (AMD EPYC).", "CCSD(T) in a triple-zeta basis, and MP2 in that and a quadruple-zeta one, in PySCF, 3 runs (5 atoms): 122 to 537 s each on 8 vCPUs (AMD EPYC).", "CCSD(T) in a triple-zeta basis, and MP2 in that and a quadruple-zeta one, in PySCF (5 atoms): 82 s on 4 vCPUs (AMD EPYC)."]}